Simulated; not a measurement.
{"formula": "CuAl5Te8", "space_group": "C2", "property": "lattice thermal conductivity", "of": {"temperature_K": 600}, "method": {"name": "the phonons' Boltzmann equation with three-phonon, four-phonon and isotope scattering, and wave-like tunnelling between branches, on forces from r²SCAN+rVV10", "program": "The DFT code, phono3py 4.13 and FourPhonon 1.3, with our own scripts for the force constants", "known_error": "In our test of r²SCAN near 300 K on 44 crystals that are bonded in three dimensions, it lay typically 13% above single crystals' measured values and 50% above polycrystals', and one in ten was off by a factor of 2."}, "notes": ["The crystal is taken as perfectly ordered, and any mixing of its elements on one kind of site, as in a solid solution, would usually lower the conductivity, and greatly if their masses differ widely.", "The conductivity is a mean over directions, for the perfect lattice as it is at 0 K, whether or not that survives to this temperature.", "The force constants were fitted to the forces in 142 randomly displaced supercells, with Born charges found by perturbation theory with r²SCAN.", "The strongest bonds set the cubic forces' share, which says little of a loosely held atom.", "The carriers' medians are weighted by the heat that each mode carries, and that of the free path needn't be the product of the other two. These medians follow whichever modes still carry the heat, so more scattering can raise them.", "Branches are counted from the lowest at each wavevector.", "The phonons' mesh has 490 wavevectors, and a listed mode's share of the heat is that of all its equivalent wavevectors together. The modes nearest Γ also stand for the longer waves that the mesh misses, so their shares, and those of the lowest frequencies, depend on the mesh. The four-phonon rates are sampled at random, so the lifetime and share of a mode that is scattered mostly that way can be far off.", "Tunnelling between branches is in the conductivity, and is left out of the shares of the heat and of the medians.", "An element's sites are numbered in the order in which the structure lists them.", "Wavevectors q are in the reciprocal axes of the conventional cell.", "The values leave out spin–orbit coupling.", "The remaining notes are on the crystal's structure and ground state.", "r²SCAN+rVV10 puts Cu's and Ag's filled d levels too high, so such a compound's gap is typically 0.6 to 1.1 eV too narrow, and can close.", "With spin–orbit coupling a gap in r²SCAN+rVV10 is usually too narrow, so it needn't be nearer the real one than the gap without."], "values": {"conductivity_W_per_m_K": 2.6, "conductivity_by_axis_W_per_m_K": {"a": 2.5, "b": 2.6, "c": 2.6}, "isotopically_pure_conductivity_W_per_m_K": 2.6, "conductivity_in_100_nm_grains_W_per_m_K": 1.7, "conductivity_by_axis_within_one_100_nm_grain_W_per_m_K": {"a": 1.7, "b": 1.7, "c": 1.7}, "frequency_below_which_heat_is_carried_in_100_nm_grains_cm-1": {"50%": 39, "90%": 83}, "percent_of_heat_by_the_lowest_three_branches_in_100_nm_grains": 65, "lattice_thermal_diffusivity_mm2_per_s": 1.9, "isochoric_heat_capacity_MJ_per_m3_K": 1.35, "heat_carriers": {"median_free_path_nm": 47, "median_speed_km_per_s": 1.9, "median_lifetime_ps": 23, "percent_of_heat_capacity_that_carries_half_the_heat": 1.1}, "frequency_below_which_heat_is_carried_cm-1": {"50%": 34, "90%": 75}, "percent_of_heat_by_frequency_cm-1": {"0 to 20": 21, "20 to 30": 20, "30 to 40": 24, "40 to 50": 15, "50 to 60": 4, "60 to 70": 3, "70 to 80": 4, "80 to 90": 3, "over 90": 5}, "percent_of_heat_by_branch": {"1": 31, "2": 26, "3": 19, "4": 6, "5": 1, "6": 1, "7 to 42": 16}, "modes_that_carry_the_most_heat": [{"branch": 3, "at": "q = (0, 1/5, 0)", "equivalent_wavevectors": 2, "frequency_cm-1": 19, "speed_km_per_s": 3.3, "lifetime_ps": 61, "percent_of_heat": 2.1}, {"branch": 3, "at": "q = (0, 0, 1/7)", "equivalent_wavevectors": 2, "frequency_cm-1": 21, "speed_km_per_s": 3.6, "lifetime_ps": 47, "percent_of_heat": 1.9}, {"branch": 3, "at": "q = (1/7, 0, 0)", "equivalent_wavevectors": 2, "frequency_cm-1": 21, "speed_km_per_s": 3.6, "lifetime_ps": 46, "percent_of_heat": 1.9}, {"branch": 3, "at": "q = (1/7, 1/5, 0)", "equivalent_wavevectors": 4, "frequency_cm-1": 32, "speed_km_per_s": 3.7, "lifetime_ps": 23, "percent_of_heat": 1.6}, {"branch": 3, "at": "q = (0, 1/5, 1/7)", "equivalent_wavevectors": 4, "frequency_cm-1": 31, "speed_km_per_s": 3.7, "lifetime_ps": 23, "percent_of_heat": 1.6}, {"branch": 2, "at": "q = (1/7, 1/5, 0)", "equivalent_wavevectors": 4, "frequency_cm-1": 16, "speed_km_per_s": 2.1, "lifetime_ps": 65, "percent_of_heat": 1.5}, {"branch": 1, "at": "q = (0, 1/5, 1/7)", "equivalent_wavevectors": 4, "frequency_cm-1": 15, "speed_km_per_s": 1.9, "lifetime_ps": 82, "percent_of_heat": 1.5}, {"branch": 2, "at": "q = (0, 1/5, 0)", "equivalent_wavevectors": 2, "frequency_cm-1": 14, "speed_km_per_s": 2.4, "lifetime_ps": 84, "percent_of_heat": 1.5}], "heat_capacity_weighted_anharmonic_linewidth_percent_of_frequency": 2.3, "that_linewidth_without_four_phonon_scattering_percent": 1.1, "cubic_forces_at_classical_thermal_displacements_percent_of_harmonic": 26, "four_phonon_percent_of_heat_carrying_phonons_scattering": 16, "tunnelling_percent_of_conductivity": 5}, "structure": {"cell": {"a": 8.445, "b": 11.824, "c": 8.45, "beta": 89.91}, "sites": [["Cu", "2a", 0, 0, 0], ["Al", "2a", 0, 0.488, 0], ["Al", "2b", 0, 0.0107, 0.5], ["Al", "2b", 0, 0.499, 0.5], ["Al", "4c", 0.237, 0.2493, 0.7545], ["Te", "4c", 0.009, 0.6318, 0.7524], ["Te", "4c", 0.0194, 0.1299, 0.2441], ["Te", "4c", 0.243, 0.8686, 0.9879], ["Te", "4c", 0.2466, 0.8678, 0.5146]], "relaxed_in": "r²SCAN+rVV10", "starting_structure": "a guess, made by putting other elements into another crystal's structure, and relaxing or resizing it with learned potentials"}, "ground_state": {"method": "r²SCAN+rVV10", "program": "dft", "energy_above_hull_meV_per_atom": 0, "magnetic_order": "none"}, "notes_on_the_results": {"notes": ["The conductivity would be 20% higher without four-phonon scattering, and unchanged in the relaxation-time approximation.", "Our own correction for the longest sound waves, which phono3py's mesh samples poorly, gives 12% of the conductivity.", "The grains' walls are taken to scatter every phonon. The conductivity in grains includes 0.13 W/(m K) of tunnelling, which was calculated again with the walls' scattering added to the modes' widths. The values by axis within one grain include tunnelling.", "Tunnelling isn't calculated again for the mean values without four-phonon scattering and with one isotope of each element, but is held at 0.13 W/(m K).", "By the fitted force constants, the lowest optical mode at Γ is 39 cm⁻¹, with 81% of its kinetic energy on Te (31% on Te1 and 26% on Te2) and 12% on Al; and the lowest mode of the waves that double the cell, at q = (0, 0, 1/2), is 31 cm⁻¹, moving the atoms mostly along a, with 80% of its kinetic energy on Te (41% on Te3 and 19% on Te1) and 12% on Cu. Under 40 cm⁻¹ the fit can be off by tens of cm⁻¹, and can hide a weak instability. A mode can be low because its atoms are heavy, so these shares needn't show which atom is held most loosely.", "A separate calculation of its harmonic spectrum, by frozen waves, found no imaginary mode at its own wavevectors."]}, "run_times": {"this_property": ["Drawing of randomly displaced supercells: 3 s on 4 vCPUs (AMD EPYC).", "r²SCAN+rVV10 single point, 146 runs: from 5 s (42 atoms, 4 k-points) to 57 s (70 atoms, 2×2×2 k-mesh) on 16 vCPUs, summing to 55 min.", "r²SCAN DFPT permittivity and Born charges with their ground state (14 atoms, 63 k-points, further k-points of its own for the field's response): 1.9 min on 16 vCPUs (Intel Xeon).", "phono3py and FourPhonon, phonon Boltzmann transport with three-phonon scattering and randomly sampled four-phonon processes, after a fit of force constants to given forces (14 atoms, 490 three-phonon q-points): 8.9 min on 16 vCPUs (AMD EPYC).", "Together these used 17 vCPU-hours."]}}